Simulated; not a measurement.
{"formula": "Ra3SiO5", "space_group": "I4/mcm", "property": "Bader charges", "method": {"name": "r²SCAN, with Bader's analysis of the density", "program": "our DFT code", "known_error": "In our tests on over 100 crystals, our DFT code's and VASP's mean charges of an element differed by 0.01 e in the median, and by about 0.3 e at most, in perchlorates, where our DFT code's match a calculation with all the electrons."}, "notes": ["Sites are numbered by element in the order of the structure's list, and are given only where an element's atoms differ by 0.05 e or more.", "A Bader charge is not an oxidation state: in a salt it's usually smaller, and in an alloy it also counts how the atoms share the space.", "Our own script averages the atoms' charges, and gives any maximum of the density on a bond between two like atoms of a non-metal or metalloid to those atoms.", "The values leave out spin–orbit coupling.", "The remaining notes are on the crystal's structure and ground state.", "Nearly all the compounds of Ra from which the hull is built are copies of like elements' compounds, so a missing competing phase is likelier than usual.", "The gap in r²SCAN is typically 20 to 30% too narrow, by our tests.", "With spin–orbit coupling a gap in r²SCAN is usually too narrow, so it needn't be nearer the real one than the gap without."], "caution": "The crystal's structure or ground state is in some doubt; see the notes after the results.", "values": {"mean_charges_e": {"Ra": 1.6, "Si": 3.27, "O": -1.62}, "charges_of_unlike_sites_e": {"O1": -1.51, "O2": -1.64}, "mean_basin_volumes_Å3": {"Ra": 26.5, "Si": 2.8, "O": 16.1}}, "structure": {"cell": {"a": 7.53, "c": 11.493}, "sites": [["Ra", "4a", 0, 0, 0.25], ["Ra", "8h", 0.1834, 0.6834, 0], ["Si", "4b", 0, 0.5, 0.25], ["O", "4c", 0, 0, 0], ["O", "16l", 0.1241, 0.6241, 0.3353]], "relaxed_in": "r²SCAN", "starting_structure": "a guess, made by putting other elements into another crystal's structure, with its cell estimated from like compounds, by learned potentials and a fit to DFT's volumes"}, "ground_state": {"method": "r²SCAN", "program": "our DFT code", "energy_above_hull_meV_per_atom": 0, "magnetic_order": "none"}, "notes_on_the_results": {"notes": ["The remaining notes are on the crystal's structure and ground state.", "Only estimates put some other structures of this formula higher, so one may still be lower. They rest on stored DFT results in VASP's r²SCAN, shifted by a fit to the scale of our DFT code's r²SCAN. Only the shift depends on structures that a learned potential relaxed."]}, "run_times": {"this_property": ["Our DFT code, r²SCAN single point with Bader charges (18 atoms, 5×5×5 k-mesh): 25 s on 4 vCPUs (Intel Xeon)."]}}